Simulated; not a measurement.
{"capacitor": "A film of polar (Pca2₁) Hf₀.₅Zr₀.₅O₂ (001), 8 cation planes thick, at the polar bulk's lattice, between Co-ended CoSi₂(001) electrodes, polarised upwards, with one O vacancy in the outermost layer at the top face", "model": "It's a periodic stack at 0 K, which starts as one domain with abrupt, coherent interfaces, though the search may move their outermost anions. One slab of the electrode joins the film's top to the next image's bottom, which shorts the capacitor. The cell's area is 52.8 Å², each plane has 4 of the film's cations, and the electrodes are strained onto it. The alloy is one ordered arrangement, with the same composition in every layer, so its gap can differ from a random alloy's. Unless a change is named, the film starts stoichiometric, with each face ending in half of a plane of O, one for each outermost cation. Polarisation is counted from the cubic fluorite's, with every O kept between its two planes of cations.", "method": "Plane-wave PAW DFT in VASP 6.6.1 at 520 eV, with 4 irreducible k-points, Gaussian smearing of 0.15 eV and no spin. For each face the learned potential PET-MAD proposed structures, from a basin-hopping search of the registry and the outermost atoms' places, at one orientation of the electrode. Where it found several low ones, they were ranked by three DFT steps each, in a film of 6 cation planes whose middle was held as in the bulk. The whole stack's atoms and its third cell vector were then relaxed in r²SCAN+rVV10, with PET-MAD proposing the steps. Every other method is a single point on that structure. In that relaxed stack PET-MAD tried 12 anions to take. After three DFT steps its best starts had 0.00 eV, 0.04 eV, 0.00 eV (from the unrelaxed site) and 0.00 eV over the one that was relaxed in r²SCAN+rVV10, as a neutral cell. The defect repeats every 53 Å² (1.9×10¹⁴ cm⁻²), with its nearest image 7.3 Å away. A defect can trade electrons with the electrodes, and a charged one is then a sheet of charge, which can cost more than a dilute one would. The O goes to O₂ at 0 K, with no zero-point energy or correction of the molecule's binding. Where atoms took each other's sites, the defect is given where it ended. The emptied site is carried with the cation planes beside it. The bands' shifts are those of the electrostatic potential at the cations. A barrier is the distance from the Fermi level to the film's band edge, extrapolated to its outermost cations along the straight line of the electrostatic potential at its middle's atoms, whose slope is the field. In a polar (001) fluorite that line is fitted with a tail from each face, which falls to 31% a plane, so its field is the one that the middle would have without the faces' distortions. r²SCAN+rVV10's edges are those of a crystal that repeats the film's middle, on a Γ-centred mesh and without spin–orbit coupling. A layer's offset is null where it lacks a fifth or more of the bulk's anions. The outermost layer has the O on both sides of the outermost cations.", "known_errors": "These energies have no measured values to be checked against. Faces of nearly the same energy can have very different barriers, and the search can miss a lower one. Between HfO₂, Hf₀.₅Zr₀.₅O₂ and ZrO₂ on one electrode, beyond the usual shift between those films, 30% of the barriers differed by over 0.25 eV (14% of their mean), and the worst by 2.5 eV, which can reverse the change on switching. So such a difference may come from the face that was found, and not from the film or electrode.", "numerical_checks": "The relaxation took 4 DFT points, and left a largest force of 0.022 eV/Å. A single point with spin ended with no moment over 0.05 µB.", "doubts": ["The electrode is strained by up to 5.1%."], "the_film's_bulk": {"lattice": "stress-free", "atoms_in_its_cell": 12, "that_cell's_r²SCAN+rVV10_edges_A": [5.245, 5.035, 5.057], "angles_deg": [90.0, 90.0, 90.0], "gaps_eV": {"r²SCAN+rVV10": 4.59, "PBEsol": 4.03, "LDA": 3.97, "RPBE": 4.14, "TASK": 5.33, "HSE06": 5.75}, "the_polar_phase's_r²SCAN+rVV10_polarisation_across_the_film_uC_per_cm2": 54.7, "its_PBEsol_optical_permittivity": 5.22}, "the_electrodes": {"crystal": "fluorite-type CoSi₂", "face": "Co-ended CoSi₂(001)", "r²SCAN+rVV10_bulk_a_b_c_A": [5.307, 5.307, 5.307], "principal_strains_to_fit_the_film_percent": [-1.2, -5.1], "atomic_planes": 7, "atoms_in_its_first_plane": {"Co": 4}}, "energy_to_make_it_eV": {"r²SCAN+rVV10": 5.12, "PBEsol": 4.69, "LDA": 5.16, "RPBE": 4.19, "the_methods_agree_in_sign": "yes", "PBEsol_on_a_finer_k-mesh": 4.71}, "without_the_defect": {"outcome": "It stays polar, with 126% of the bulk's polarisation across its middle.", "r²SCAN+rVV10_barriers_at_the_bottom_and_top_eV": {"for_electrons": [1.48, 3.01], "for_holes": [3.15, 1.62]}, "r²SCAN+rVV10_upward_field_MV_per_cm": 8.8}, "r²SCAN+rVV10_surroundings": {"the_emptied_site": {"height_above_the_bottom_cation_plane_A": 17.44, "its_nearest_atoms_before_A": "Co 1.90; Zr 2.02; Hf 2.07; Zr 2.46; O 2.54; O 2.58; O 2.60; O 2.61", "and_after_A": "Co 1.67; Zr 1.94; Hf 2.09; O 2.44; O 2.48; O 2.50; Zr 2.59; O 2.61"}, "electrons_that_the_electrode's_own_atoms_gain_at_the_bottom_and_top_by_Bader": [0.06, 0.75], "cation_planes_from_the_bottom": {"height_A": [0.0, 2.52, 5.04, 7.56, 10.08, 12.59, 15.07, 17.44], "cations'_offset_above_their_layer's_anions_A": [null, 0.35, 0.35, 0.35, 0.36, 0.36, 0.39, null], "that_offset_in_the_bulk_A": [0.29, 0.29, 0.29, 0.29, 0.29, 0.29, 0.29, 0.29], "states_at_the_Fermi_level_per_eV_and_cation": [0.048, 0.0032, 0.00028, 2.7e-05, 7.6e-05, 0.00088, 0.018, 0.19], "cations'_mean_Bader_charge_e": [2.61, 2.67, 2.67, 2.67, 2.67, 2.67, 2.67, 2.31], "that_offset_without_the_defect_A": [null, 0.35, 0.36, 0.36, 0.36, 0.37, 0.4, null], "the_defect's_shift_of_the_bands_against_the_Fermi_level_eV": [-0.04, -0.06, -0.09, -0.12, -0.14, -0.15, -0.1, 0.03]}}, "r²SCAN+rVV10_structure": {"formula": "O63Zr16Hf16Co16Si24", "cell_A": [[5.247, 5.035, 0.0], [-5.244, 5.035, 0.0], [2.676, 2.334, 29.769]], "only_these_atoms_are_printed": "those within 4.5 Å of the defect", "the_emptied_site_x_y_z_A": [2.14, 6.88, 17.44], "atoms_x_y_z_A": "O 2.00 6.77 13.06; O -1.31 3.55 13.82; O -4.01 4.03 13.84; Zr 2.46 7.66 14.99; Hf 5.02 4.94 15.10; Hf -0.20 4.93 15.10; O -2.13 5.67 15.30; O 0.50 1.79 15.37; O 0.62 6.77 15.48; O 3.12 5.79 15.49; O -3.94 3.95 16.36; O -1.33 3.44 16.38; O -1.34 8.50 16.38; O 1.28 4.01 16.42; O -0.54 5.64 17.33; O -0.45 0.54 17.37; Hf 0.15 7.53 17.38; Hf 0.16 2.46 17.41; Zr -2.46 4.91 17.48; Zr 2.78 5.05 17.48; Co 2.30 7.32 19.03; Co 0.01 5.04 19.05; Co -0.10 9.88 19.10; Si -1.43 3.63 20.19; Si 3.77 6.16 20.34; Si 1.21 3.67 20.41; Si 1.17 8.67 20.45; Si 1.19 6.16 20.55"}, "run_times": ["r²SCAN+rVV10 relaxation of the film's bulk crystal in VASP (12 atoms): 974 s on 32 vCPUs (AMD EPYC).", "r²SCAN+rVV10, PBEsol, LDA, RPBE, TASK band edges of the film's bulk crystal in VASP (12 atoms): 110 s on 32 vCPUs (AMD EPYC).", "HSE06 band edges of the film's bulk crystal in VASP (12 atoms): 2,856 s on 32 vCPUs (AMD EPYC).", "r²SCAN+rVV10 Berry phases and PBEsol optical permittivity of the film's bulk crystal in VASP (12 atoms): 1,084 s on 32 vCPUs (AMD EPYC).", "r²SCAN+rVV10 relaxation of an electrode's bulk crystal in VASP (12 atoms): 708 s on 16 vCPUs (AMD EPYC).", "r²SCAN+rVV10 relaxation and single points of a molecule in VASP (2 atoms): 313 s on 16 vCPUs (AMD EPYC).", "search for an interface's structure with the learned potential PET-MAD, 2 runs (88 atoms): 374 to 718 s each on 32 vCPUs (AMD EPYC, Intel Xeon).", "first relaxation of a capacitor with the learned potential PET-MAD, 5 runs (112 to 136 atoms): 13 to 20 s each on 8 vCPUs (AMD EPYC, Intel Xeon).", "r²SCAN+rVV10 relaxation of a capacitor in VASP, with steps from PET-MAD, 9 runs (112 to 136 atoms): 2,034 to 4,081 s each on 32 vCPUs (AMD EPYC, Intel Xeon).", "search for a defect's site with the learned potential PET-MAD, 2 runs (136 atoms): 76 to 103 s each on 32 vCPUs (AMD EPYC).", "r²SCAN+rVV10 single point of a capacitor in VASP, with Bader charges by critic2, 2 runs (135 to 136 atoms): 1,124 to 1,648 s each on 32 vCPUs (AMD EPYC, Intel Xeon).", "PBEsol, LDA, RPBE single points of a capacitor in VASP, 2 runs (135 to 136 atoms): 1,293 to 1,673 s each on 32 vCPUs (AMD EPYC).", "PBEsol single point of a capacitor in VASP, 2 runs (135 to 136 atoms): 839 to 1,301 s each on 32 vCPUs (AMD EPYC).", "r²SCAN+rVV10 single point of a capacitor with spin in VASP, 2 runs (135 to 136 atoms): 3,156 to 3,767 s each on 32 vCPUs (AMD EPYC, Intel Xeon).", "single points of a capacitor in VASP, with no result: 1,564 s on 32 vCPUs (AMD EPYC).", "r²SCAN+rVV10 band edges and Berry phase of a crystal that repeats the film's middle in VASP (12 atoms): 91 s on 32 vCPUs (AMD EPYC)."]}